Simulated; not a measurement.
{"formula": "MnGa2PoO8", "space_group": "Cmmm", "property": "band gap", "method": {"name": "HSE06, without phonons or spin–orbit coupling, but for the values that name the coupling", "program": "dft", "known_error": "In our tests on 44 magnetic insulators of 3d metals, HSE06 missed the measured gap, mostly an edge of absorption, by 0.7 eV on average, and was usually too wide."}, "notes": ["Whether the gap is direct is judged in the zone of the magnetic cell, which is twice as large as the crystal's primitive cell and folds its bands.", "HSE06 can hold up moments and open a false gap in a compound that is really a metal, as many with one d electron or a mixed valence are.", "That is with the moments along c, and is only an estimate, since a magnet's band edges may be other states in the two methods.", "The remaining notes are on the crystal's structure and ground state.", "Nearly all the compounds of Po from which the hull is built are copies of like elements' compounds, so a missing competing phase is likelier than usual.", "r²SCAN can choose the wrong magnetic order, or give one to a crystal that really has none."], "structure": {"cell": {"a": 6.382, "b": 6.608, "c": 6.065}, "sites": [["Mn", "2a", 0, 0, 0], ["Ga", "4l", 0, 0.5, 0.2341], ["Po", "2d", 0, 0, 0.5], ["O", "4g", 0.297, 0, 0], ["O", "4h", 0.3173, 0, 0.5], ["O", "8n", 0, 0.1935, 0.2344]], "relaxed_in": "r²SCAN", "starting_structure": "a guess, made by putting other elements into another crystal's structure, with its cell estimated from like compounds, by learned potentials and a fit to DFT's volumes"}, "values": {"band_gap_eV": 1.33, "gap_type": "direct", "least_direct_gap_eV": 1.33, "band_gap_with_spin_orbit_eV": 1.36}, "ground_state": {"method": "r²SCAN", "program": "dft", "energy_above_hull_meV_per_atom": 119, "band_gap_eV": 0.32, "band_gap_with_spin_orbit_eV": 0.35, "magnetic_order": "antiferromagnetic"}, "notes_on_the_results": {"notes": ["The gap with spin–orbit coupling is HSE06's, plus the 0.03 eV that the coupling adds to the gap in r²SCAN on this structure.", "The coupling changes the ground state's gap by at most a third, and on average narrows its direct gaps by under a third of the least one, so the bands are taken not to be inverted by it."]}, "run_times": {"this_property": ["HSE06 single point with band energies (24 atoms, 30 k-points, bands at 5 k-points, spin-polarised): 95 s on 16 vCPUs (Intel Xeon)."]}}